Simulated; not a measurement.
{"series": "Local modes of C_As–v_B in zinc-blende BAs, by charge", "what_changes": "the charge", "about": "These values are gathered from the members' own records, and the series may have further members that aren't given here. A pair of members is compared in the methods that have both. The methods disagree on it if two put it in opposite orders, each by more than any stated margin, and it's otherwise too close to tell if one is within that margin. Signs are counted likewise. A percentage is null where the mean size is within the margin. Agreement between methods doesn't show that they're right.", "quantities": [{"quantity": "the harmonic wavenumber of the highest local vibrational mode of the defect's light atoms and their neighbours, in cm⁻¹", "methods_and_checks": ["Plane-wave PAW DFT in VASP, by finite displacements, in cells of 64 to 224 sites. Each method relaxes the defect itself, on one fixed lattice. A mode counts as local only outside the host's phonon bands, so a defect with none may still vibrate faster than one whose mode lies in a gap between them. Another method's value is for the mode that is highest in r²SCAN, though it may not be that method's own highest. It's r²SCAN's value times their ratio, which may be from a smaller cell or fewer k-points. A small v is a vacancy. For modes of heavier atoms, r²SCAN passed a check against 45 measured lines in semiconductors, with none in an oxide. It found no mode for one. Its harmonic values of the rest were 2.0% off on average and 9% at worst, and its changes between defects in one host were 8% off, with the right sign in 269 of the 270 that were over 3%. HSE06 was about 2% off, and PBEsol and RPBE 3 to 4% too low."], "members": [{"member": "-1", "note": "In r²SCAN it lies 19% above the host's phonon bands. The light atom with the largest share is C (61%), which is nearest to B at 1.63 Å and B at 1.63 Å. Its spin is undecided.", "r²SCAN": 869.0, "HSE06": 885.0, "PBEsol": 887.0, "RPBE": 884.0}, {"member": "0", "note": "In r²SCAN it lies 21% above the host's phonon bands. The light atom with the largest share is C (60%), which is nearest to B at 1.63 Å and B at 1.63 Å. Its spin is undecided. A small gap between its levels may soften it.", "r²SCAN": 883.0, "HSE06": 899.0, "PBEsol": 892.0, "RPBE": 892.0}], "agreement": {"margin": 10.0, "all methods": {"on_each_member's_sign": {"agree": 2, "disagree": 0}, "on_each_pair's_order": {"agree": 0, "disagree": 0, "too_close_to_tell": 1}}, "HSE06 against r²SCAN": {"on_each_member's_sign": {"agree": 2, "disagree": 0}, "on_each_pair's_order": {"agree": 1, "disagree": 0}, "mean_difference": 16.0, "mean_absolute_difference_as_percent_of_the_mean_size": 1.8, "mean_absolute_difference_in_changes_between_members_as_percent_of_their_mean_size": 0.0}, "PBEsol against r²SCAN": {"on_each_member's_sign": {"agree": 2, "disagree": 0}, "on_each_pair's_order": {"agree": 0, "disagree": 0, "too_close_to_tell": 1}, "mean_difference": 13.5, "mean_absolute_difference_as_percent_of_the_mean_size": 1.5, "mean_absolute_difference_in_changes_between_members_as_percent_of_their_mean_size": 64.3}, "RPBE against r²SCAN": {"on_each_member's_sign": {"agree": 2, "disagree": 0}, "on_each_pair's_order": {"agree": 0, "disagree": 0, "too_close_to_tell": 1}, "mean_difference": 12.0, "mean_absolute_difference_as_percent_of_the_mean_size": 1.4, "mean_absolute_difference_in_changes_between_members_as_percent_of_their_mean_size": 42.9}}}]}